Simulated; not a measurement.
{"material": "Pbcn Mo₂C(101) on P3₁21 BaZnO₂(10-10)", "family": "metals on semiconductors and insulators", "design": {"substrate": "BaZnO2", "film": "Mo2C", "fit": 1}, "method": "One abrupt interface between two stoichiometric slabs in vacuum, at 0 K, with the film strained to the substrate. Indices are on the axes of each space group's standard setting. Each crystal was relaxed beforehand in r²SCAN+rVV10 in VASP. The learned potential PET-MAD ranked its faces and endings, and with D3 chose the arrangement, and but for magnetic metals and some other magnets set the film's thinning and inner displacements and each slab's far face, which DFT holds as they are. r²SCAN+rVV10 in our DFT code (PAW, 480 eV, dipole correction) relaxed up to 6 Å on each side of the interface, and the same atoms of each slab alone, for up to three pairs of endings. The values are those of the pair with the highest work of separation less the cost of its two cuts, which is the potential's less what the bare slabs gain in DFT. Band edges are those of the unstrained bulk crystals in HSE06, plus any spin–orbit shift from r²SCAN in VASP, lined up by the atoms' potentials in each slab's middle, and followed to the interface along any field there.", "check_against_measurements": {"summary": "The barriers were compared with published measurements on 249 pairs, whatever face was measured and with a pair's two barriers related by its measured gap, and were 0.45 eV off for electrons and 0.53 for holes (root mean square), with the largest misses on wide gaps. Their differences between two substrates under one metal beat predicting none, though for electrons only narrowly without the gaps of over 5 eV, but those between two metals on one substrate didn't: they were 0.44 eV off against 0.38, though 70% of those measured at 0.2 eV or more had the right sign. The works were compared with those of 62 pairs, mostly from liquid drops on ceramics or glass and then raised by 28% (the median by which the solid metals' calculated surface energies exceed their liquids' measured surface tensions), and were 0.76 J/m² too high on average, most of all on nitrides, SiC and diamond, and their differences were worse than predicting none (1.04 against 0.54 J/m²). The dipole is unchecked. Where two metals' barriers were calculated to differ by 0.65 eV or more, the measured difference was typically a third of that, so a ranking of metals is the calculation's, and may not hold in real contacts. The 25 electron barriers that were calculated at 0.6 eV or less, with 1.5 eV or more for holes, were 0.5 eV too low on average. About a fifth of the library was added after this comparison: most of its magnets, ordered alloys and semimetals, every crystal of over 24 atoms, and those with Pr, Nd or a noble gas. Eleven electron barriers with those metals, seven of them Cr's, were then 0.77 eV off, or 0.43 without Cr on BN, which was 2.2 eV too low. Three more were stopped unfinished.", "properties": {"electron barrier": {"bar": "missed, with an error in a change of substrate of 0.63 eV, against a bar of 0.40 and 1.31 for predicting no change", "least_change_taken_as_resolved": "0.65 eV"}, "hole barrier": {"bar": "missed, with an error in a change of substrate of 0.80 eV, against a bar of 0.40 and 1.71 for predicting no change", "least_change_taken_as_resolved": "0.8 eV"}}, "failed": {"a barrier's change between two metals on one substrate": "an error of 0.44 eV, against a bar of 0.40 and 0.38 for predicting no change", "work of separation": "an error in a change of 1.04 J/m², against a bar of 0.45 and 0.54 for predicting no change"}}, "known_limit": "Against measurements of liquid metals on crystals with a gap, this method's works of separation did worse than predicting no change. They are those of ideal, clean faces, and can be many times the measured ones, above all on diamond, SiC and nitrides.", "warnings": ["Nothing tests how far the two crystals would react in time, or whether this interface could be grown. Other faces, endings or oxygen contents can give very different values."], "caution": "Some of these results are doubtful; see the notes after them.", "substrate": {"formula": "BaZnO2", "space_group": "P3_121", "lattice_lengths_A": [5.863, 5.863, 6.701], "face": "(10-10)", "cells_in_the_ending": 1, "outer_planes_before_relaxing": "ZnO, ZnO at 0.8 Å, BaO at 1.3 Å, O at 2.3 Å", "on_the_relaxed_bare_face": "each element's outermost atom lies at a depth of 0.0 Å for O, 0.3 Å for Zn and 1.1 Å for Ba", "hse06_gap_eV": 3.98, "r2scan_rvv10_gap_without_spin_orbit_coupling_eV": 2.82, "spin_orbit_coupling_included": true, "bare_ionisation_energy_eV": 6.23, "bare_electron_affinity_eV": 2.25}, "film": {"formula": "Mo2C", "space_group": "Pbcn", "lattice_lengths_A": [4.721, 6.046, 5.207], "face": "(101)", "cells_in_the_ending": 1, "outer_planes_before_relaxing": "Mo, Mo₂C₂ at 1.3 Å, Mo₂ at 1.7 Å, Mo₂C₂ at 3.1 Å (the cut goes through a plane of Mo₂C₂, and leaves it partly filled, with Mo)", "on_the_relaxed_bare_face": "each element's outermost atom lies at a depth of 0.0 Å for Mo and 0.5 Å for C", "note": "The lattice lengths are the unstrained crystal's, and the bare levels the strained film's.", "bare_work_function_eV": 4.06}, "fit": "1 cell of Mo₂C(101) on 1 of BaZnO₂(10-10), with [010] along [1-210], in 39.3 Å² and 90 atoms; the film is strained by −3.0% and −4.7% in the plane and +3.5% along its normal", "values": {"electron_barrier_eV": 1.48, "hole_barrier_eV": 2.5, "work_of_separation_J_per_m2": 3.04, "shortest_distance_across_A": 1.85, "interface_dipole_eV": 0.34}, "standard_errors": {"work_of_separation_J_per_m2": 0.09, "electron_barrier_eV": 0.1, "hole_barrier_eV": 0.1, "interface_dipole_eV": 0.11, "shortest_distance_across_A": 0.01}, "definitions": {"electron_barrier_eV": "The substrate's conduction edge less the Fermi level.", "hole_barrier_eV": "The Fermi level less the substrate's valence edge.", "work_of_separation_J_per_m2": "The energy to part the interface into two relaxed slabs, with the film still strained.", "shortest_distance_across_A": "The shortest distance between an atom of the substrate and one of the film.", "interface_dipole_eV": "How far joining raises the film's levels against the substrate's, from where a common vacuum level puts them.", "standard_errors": "Rough allowances for tied endings, a field in a slab, charge in r²SCAN's bands or a semimetal's gap on the k-mesh. They aren't statistical, and leave out the method's own error."}, "search": ["the learned potential PET-MAD, with D3's dispersion, relaxed 108 placings of 9 pairs of endings, and has a work of separation of 2.96 J/m² for this one", "BaZnO₂ ends, before relaxing and in one cell of its face, in ZnO, ZnO at 0.8 Å, BaO at 1.3 Å, O at 2.3 Å", "Mo₂C ends, before relaxing and in one cell of its face, in Mo, Mo₂C₂ at 1.3 Å, Mo₂ at 1.7 Å, Mo₂C₂ at 3.1 Å (the cut goes through a plane of Mo₂C₂, and leaves it partly filled, with Mo)"], "other_endings": ["in the same DFT with Mo₂C ending in Mo₂C₂, Mo₂ at 0.6 Å, Mo₂C₂ at 1.9 Å, Mo₂ at 2.3 Å, which ranks 0.08 J/m² behind: electron barrier 1.68 eV, hole barrier 2.30 eV, dipole +0.55 eV and work of separation 2.86 J/m², with a bare work function of 4.48 eV for Mo₂C and Mo–O nearest across (its joined cell's furthest atom, of Zn, moved 1.42 Å; less sure, for a rearranged joined cell and the start of a reaction or of mixing)", "in the same DFT with BaZnO₂ ending in O, BaZn at 0.6 Å, O at 1.3 Å, BaO at 2.3 Å, which ranks 0.36 J/m² behind: electron barrier 0.74 eV, hole barrier 3.24 eV, dipole +1.94 eV and work of separation 2.72 J/m², with a bare ionisation energy of 5.36 eV for BaZnO₂ and Mo–O nearest across (its joined cell's furthest atom, of O, moved 1.16 Å; less sure, for the start of a reaction or of mixing)", "another pair of endings ties with the first, in this ranking or in the potential's alone, so its values could have come first"], "bonding": "shortest distance across 1.85 Å (Mo–O, the film's atom first); contacts within 1.17 times their covalent radii and 0.7 Å of both atoms' shortest: Mo–O 7.6 per nm² at 1.85–1.98 Å, Mo–Zn 10.2 per nm² at 2.65–2.70 Å, Mo–Ba 2.5 per nm² at 3.86 Å", "structure": {"cell_A": [[5.863, 0.0, 0.0], [0.0, 6.701, 0.0], [0.0, 0.0, 46.08]], "symbols": "Ba O O Ba Zn O O Ba Zn O O Zn Ba O O Ba Zn O O Ba Zn O O Zn Ba O O Ba Zn O O Ba Zn O O Zn Ba O O Ba Zn O O Ba Zn O O Zn Mo C C Mo Mo Mo Mo C C Mo Mo Mo Mo C C Mo Mo Mo Mo C C Mo Mo Mo Mo C C Mo Mo Mo Mo C C Mo Mo Mo Mo C C Mo Mo Mo", "substrate_atoms": 48, "positions_from_the_learned_potential_A": [[0.97, 6.28, 6.63], [4.53, 0.01, 7.11], [2.1, 4.28, 7.61], [3.74, 2.22, 8.25], [3.48, 5.58, 8.21], [2.03, 0.32, 8.83], [4.24, 4.76, 9.79], [1.03, 4.46, 10.01], [1.18, 1.11, 10.35], [5.34, 1.98, 10.37], [2.44, 2.49, 11.15], [4.15, 3.36, 11.21], [3.94, 0.01, 11.57], [1.31, 6.44, 11.82], [5.04, 4.19, 12.69], [0.9, 2.23, 13.33], [0.5, 5.58, 13.33], [5.04, 0.28, 13.96], [1.33, 4.75, 14.84], [3.94, 4.47, 15.08], [4.15, 1.12, 15.43], [2.42, 1.96, 15.47], [5.35, 2.51, 16.26], [1.22, 3.35, 16.3], [1.01, 0.0, 16.65], [4.26, 6.42, 16.89], [2.11, 4.19, 17.77], [3.84, 2.23, 18.4], [3.43, 5.58, 18.4], [2.11, 0.28, 19.03], [4.26, 4.75, 19.92], [1.01, 4.47, 20.16], [1.22, 1.12, 20.51], [5.35, 1.96, 20.55], [2.45, 2.49, 21.34], [4.16, 3.35, 21.35], [3.91, 6.67, 21.83], [1.28, 6.45, 21.95], [5.07, 4.17, 22.85], [0.97, 2.22, 23.43], [0.5, 5.58, 23.47], [5.14, 0.27, 24.24], [1.71, 4.59, 24.61], [4.16, 3.78, 25.28], [4.81, 0.17, 26.09], [2.57, 1.7, 25.42], [0.07, 2.48, 26.84], [1.63, 5.62, 26.14], [3.21, 0.81, 39.39], [1.68, 2.05, 39.45], [3.17, 5.54, 39.26], [3.08, 3.56, 38.9], [0.31, 3.37, 38.79], [1.58, 5.54, 37.78], [4.53, 5.62, 37.67], [0.16, 0.26, 37.59], [4.55, 3.62, 37.47], [4.5, 1.6, 37.24], [1.6, 1.67, 37.27], [0.14, 3.74, 35.96], [3.1, 3.79, 35.95], [1.59, 5.17, 35.71], [3.07, 1.79, 35.71], [3.16, 6.49, 35.41], [0.17, 6.61, 35.4], [1.63, 1.92, 34.17], [4.52, 2.0, 34.17], [0.2, 3.35, 33.89], [4.57, 6.7, 33.89], [4.52, 4.7, 33.6], [1.63, 4.79, 33.6], [0.17, 0.1, 32.39], [3.14, 0.2, 32.35], [1.6, 1.54, 32.09], [3.08, 4.89, 32.09], [3.14, 2.89, 31.78], [0.16, 2.98, 31.78], [1.62, 4.99, 30.57], [4.52, 5.07, 30.56], [0.19, 6.44, 30.31], [4.61, 3.09, 30.22], [4.47, 1.08, 30.05], [1.63, 1.16, 29.99], [0.14, 3.22, 28.67], [2.97, 3.25, 28.89], [1.59, 4.65, 28.32], [3.22, 1.28, 28.39], [3.25, 5.96, 28.25], [0.17, 6.08, 28.29], [1.75, 1.46, 27.03]], "relaxed_positions_A": [[0.97, 6.28, 6.63], [4.53, 0.01, 7.11], [2.1, 4.28, 7.61], [3.74, 2.22, 8.25], [3.48, 5.58, 8.21], [2.03, 0.32, 8.83], [4.24, 4.76, 9.79], [1.03, 4.46, 10.01], [1.18, 1.11, 10.35], [5.34, 1.98, 10.37], [2.44, 2.49, 11.15], [4.15, 3.36, 11.21], [3.94, 0.01, 11.57], [1.31, 6.44, 11.82], [5.04, 4.19, 12.69], [0.9, 2.23, 13.33], [0.5, 5.58, 13.33], [5.04, 0.28, 13.96], [1.33, 4.75, 14.84], [3.94, 4.47, 15.08], [4.15, 1.12, 15.43], [2.42, 1.96, 15.47], [5.35, 2.51, 16.26], [1.22, 3.35, 16.3], [1.01, 0.0, 16.65], [4.26, 6.42, 16.89], [2.11, 4.19, 17.77], [3.84, 2.23, 18.4], [3.43, 5.58, 18.4], [2.11, 0.28, 19.03], [4.26, 4.75, 19.92], [1.01, 4.47, 20.16], [1.22, 1.12, 20.51], [5.35, 1.96, 20.55], [2.45, 2.49, 21.32], [4.16, 3.35, 21.36], [3.9, 6.66, 21.82], [1.25, 6.44, 21.94], [5.03, 4.16, 22.87], [0.94, 2.22, 23.39], [0.46, 5.59, 23.49], [5.1, 0.32, 24.21], [1.7, 4.59, 24.59], [4.06, 3.56, 25.21], [4.72, 0.01, 26.02], [2.37, 1.59, 25.42], [0.01, 2.61, 26.85], [1.82, 5.68, 26.09], [3.27, 0.87, 39.39], [1.74, 2.11, 39.45], [3.23, 5.59, 39.26], [3.14, 3.62, 38.89], [0.38, 3.43, 38.79], [1.65, 5.6, 37.77], [4.6, 5.68, 37.66], [0.23, 0.32, 37.59], [4.62, 3.67, 37.47], [4.57, 1.66, 37.24], [1.67, 1.73, 37.27], [0.21, 3.8, 35.96], [3.17, 3.85, 35.95], [1.66, 5.23, 35.7], [3.14, 1.85, 35.7], [3.23, 6.55, 35.4], [0.24, 6.67, 35.39], [1.69, 1.98, 34.17], [4.59, 2.06, 34.17], [0.26, 3.41, 33.89], [4.63, 6.76, 33.88], [4.59, 4.76, 33.6], [1.69, 4.85, 33.59], [0.24, 0.15, 32.39], [3.21, 0.27, 32.35], [1.66, 1.6, 32.08], [3.15, 4.96, 32.07], [3.2, 2.95, 31.77], [0.24, 3.06, 31.78], [1.69, 5.06, 30.55], [4.62, 5.12, 30.61], [0.24, 6.5, 30.27], [4.68, 3.1, 30.24], [4.48, 1.08, 30.02], [1.66, 1.23, 30.0], [0.19, 3.3, 28.7], [3.06, 3.31, 28.94], [1.68, 4.7, 28.27], [3.19, 1.36, 28.35], [3.33, 6.03, 28.24], [0.28, 6.16, 28.25], [1.57, 1.48, 27.08]], "largest_force_eV_per_A": 0.032}, "notes_on_the_results": {"warnings": ["The joined cell has rearranged, moving an atom of Zn in BaZnO₂ by 2.4 Å, and another search could end elsewhere.", "The crystals have begun to react or mix, and the values include that. These atoms have lost at least half of their shortest bonds to their own crystal, and are bonded to the other: 2 Zn of BaZnO₂ (from O to Mo) and 2 O of BaZnO₂ (from Zn to Mo)."]}, "run_times": ["structure search with the learned potential PET-MAD and D3 (90 atoms): 570 s on 16 vCPUs (AMD EPYC).", "r²SCAN+rVV10 potentials and edges of a bulk crystal in our DFT code (12 atoms): 10 s on 16 vCPUs (Intel Xeon).", "HSE06 band edges of a bulk crystal in our DFT code (12 atoms): 13 s on 16 vCPUs (AMD EPYC).", "r²SCAN+rVV10 relaxation of a slab in our DFT code, 7 runs (42 to 90 atoms): 67 to 668 s each on 16 vCPUs (Intel Xeon).", "r²SCAN+rVV10 single point of a slab in our DFT code, 7 runs (42 to 90 atoms): 41 to 396 s each on 16 vCPUs (Intel Xeon)."]}